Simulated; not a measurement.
{"formula": "PdTa3S6", "space_group": "P6_3/mcm", "property": "Bader charges", "method": {"name": "r²SCAN, with Bader's analysis of the density", "program": "our DFT code", "known_error": "In our tests on over 100 crystals, our DFT code's and VASP's mean charges of an element differed by 0.01 e in the median, and by about 0.3 e at most, in perchlorates, where our DFT code's match a calculation with all the electrons."}, "notes": ["A Bader charge is not an oxidation state: in a salt it's usually smaller, and in an alloy it also counts how the atoms share the space.", "Our own script averages the atoms' charges, and gives any maximum of the density on a bond between two like atoms of a non-metal or metalloid to those atoms.", "Electrons between the atoms, as in an electride, count as an atom's unless the density has a maximum there.", "The values leave out spin–orbit coupling."], "caution": "The crystal's structure or ground state is in some doubt; see the notes after the results.", "structure": {"cell": {"a": 5.802, "c": 12.53}, "sites": [["Pd", "2b", 0, 0, 0], ["Ta", "2a", 0, 0, 0.25], ["Ta", "4c", "1/3", "2/3", 0.25], ["S", "12k", 0.338, 0, 0.1266]], "relaxed_in": "r²SCAN", "starting_structure": "a guess, made by putting other elements into another crystal's structure, and relaxing or resizing it with learned potentials"}, "values": {"mean_charges_e": {"Pd": 0.43, "Ta": 1.76, "S": -0.95}, "mean_basin_volumes_Å3": {"Pd": 16.0, "Ta": 12.9, "S": 21.3}}, "ground_state": {"method": "r²SCAN", "program": "our DFT code", "energy_above_hull_meV_per_atom": 15, "magnetic_order": "ferromagnetic", "kind_of_order_is_decided_in_this_method": false}, "notes_on_the_results": {"notes": ["The remaining notes are on the crystal's structure and ground state.", "The magnetic order is undecided, since the lowest states are too close to rank with confidence. DFT often gives a metal weak moments that the real one lacks, so this one's may not be real."]}, "run_times": {"this_property": ["Our DFT code, r²SCAN single point with Bader charges (20 atoms, 400 k-points, spin-polarised): 54 s on 16 vCPUs (AMD EPYC)."]}}